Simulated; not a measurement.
{"formula": "SrY2H8", "space_group": "Immm", "property": "effective masses", "method": {"name": "r²SCAN without spin–orbit coupling or phonons, as the bare bands' conductivity masses, averaged over each edge's carriers at 300 K", "program": "The DFT code and BoltzTraP2 26.3.1", "known_error": "In our tests against HSE06 with spin–orbit coupling, r²SCAN's mean masses were 8% off for the electrons of 12 semiconductors and 13% off for the holes of nine, which were mostly too light."}, "notes": ["A carrier's mass is the harmonic mean over directions.", "The distance to the next band is the least at one k-point, among the states within 0.1 eV of the edge.", "Coordinates of k are in the reciprocal axes of the conventional cell.", "The remaining notes are on the crystal's structure and ground state.", "The gap in r²SCAN is typically 20 to 30% too narrow, by our tests."], "values": {"electron_mass_mₑ": 1.1, "electron_masses_by_direction_mₑ": {"along a": 0.59, "along c": 1.6, "along b": 2.0}, "electron_density_of_states_mass_mₑ": 2.0, "effective_density_of_conduction_states_at_300_K_per_cm3": 7.1e+19, "conduction_bottom_at": "near k = (0.42, 0.03, 1)", "distance_to_the_next_conduction_band_eV": 1.55, "hole_mass_mₑ": 0.26, "hole_masses_by_direction_mₑ": {"along a": 0.17, "along b": 0.23, "along c": 0.67}, "hole_density_of_states_mass_mₑ": 0.46, "effective_density_of_valence_states_at_300_K_per_cm3": 7.7e+18, "valence_top_at": "near k = (0, 0.28, 1)", "distance_to_the_next_valence_band_eV": 1.78}, "structure": {"cell": {"a": 3.69, "b": 5.481, "c": 11.204}, "sites": [["Sr", "2a", 0, 0, 0], ["Y", "4i", 0, 0, 0.3204], ["H", "4h", 0, 0.1999, 0.5], ["H", "4j", 0.5, 0, 0.1735], ["H", "8l", 0, 0.2813, 0.1633]], "relaxed_in": "r²SCAN", "starting_structure": "a guess, made by putting other elements into a known structure and scaling its cell"}, "ground_state": {"method": "r²SCAN", "program": "dft", "energy_above_hull_meV_per_atom": 35, "magnetic_order": "none"}, "run_times": {"this_property": ["r²SCAN single point with band energies, 3 runs (11 atoms, 72 k-points): from 5 s (bands at 33 k-points) to 13 s (bands at 93 k-points) on 4 vCPUs (Intel Xeon), summing to 25 s.", "r²SCAN single point with band energies, 4 runs (11 atoms, 72 k-points): from 4 s (bands at 254 k-points) to 11 s (bands at 320 k-points) on 16 vCPUs (Intel Xeon), summing to 28 s.", "BoltzTraP2, band interpolation and Boltzmann transport (11 atoms, 2 bands, 619 irreducible k-points): 38 s on 4 vCPUs (AMD EPYC).", "Together these used 12 vCPU-minutes."]}}